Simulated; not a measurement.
{"series": "The ideal strength of tetragonal crystals in shear on (0 1 0) along [1 0 0]", "what_changes": "the crystal", "about": "These values are gathered from the members' own records, and the series may have further members that aren't given here. A pair of members is compared in the methods that have both. The methods disagree on it if two put it in opposite orders, each by more than any stated margin, and it's otherwise too close to tell if one is within that margin. Signs are counted likewise. A percentage is null where the mean size is within the margin. Agreement between methods doesn't show that they're right.", "quantities": [{"quantity": "the peak stress, in GPa", "methods_and_checks": ["The ideal strength is the first peak of the true stress against the engineering strain, along a path that keeps the cell's periodicity and the symmetry that the load leaves. It is an upper bound for a crystal with no defects, and real ones usually fail far below it. Each functional followed its own path in VASP 6.6.1 (a patched build), but any value of HSE06's is an estimate from a single point. On the cases calculated so far, the main method missed its check against published measurements, most of them taken from abstracts or at second hand: a crystal's lowest limit in shear differed from the stress at an indenter's first pop-in by 38% (1.9 GPa) at the median of 22 crystals, and was the higher in 12, and the order was right in 83% of the pairs whose measurements differ by over 30%."], "members": [{"member": "tetragonal ZrO2", "note": "In r²SCAN the path becomes unstable at about 7.5% strain and 12.3 GPa, which is 51% of its highest stress, by a long elastic wave that runs along about (-0.4, 0, 0.9) in x, y and z and moves the atoms along (0, 1, 0), or else by a phonon at Γ, which is imaginary in the same test. Beyond that the crystal would leave this path. It may fail there, or turn into a less symmetric form that carries more, which wasn't followed.", "r2SCAN": 24.2, "PBEsol": 24.1, "RPBE": 15.5, "HSE06": 23.6}, {"member": "tetragonal HfO2", "note": "In r²SCAN the path becomes unstable at about 5.9% strain and 10.9 GPa, which is 42% of its highest stress, by a long elastic wave that runs along about (-0.4, 0, 0.9) in x, y and z and moves the atoms along (0, 1, 0), or else by a phonon at Γ, which is imaginary in the same test. Beyond that the crystal would leave this path. It may fail there, or turn into a less symmetric form that carries more, which wasn't followed.", "r2SCAN": 26.2, "PBEsol": 26.0, "RPBE": 17.6, "HSE06": 25.3}], "agreement": {"margin": 0.2, "all methods": {"on_each_member's_sign": {"agree": 2, "disagree": 0}, "on_each_pair's_order": {"agree": 1, "disagree": 0}}, "PBEsol against r2SCAN": {"on_each_member's_sign": {"agree": 2, "disagree": 0}, "on_each_pair's_order": {"agree": 1, "disagree": 0}, "mean_difference": -0.15, "mean_absolute_difference_as_percent_of_the_mean_size": 0.6, "mean_absolute_difference_in_changes_between_members_as_percent_of_their_mean_size": 5.0}, "RPBE against r2SCAN": {"on_each_member's_sign": {"agree": 2, "disagree": 0}, "on_each_pair's_order": {"agree": 1, "disagree": 0}, "mean_difference": -8.65, "mean_absolute_difference_as_percent_of_the_mean_size": 34.3, "mean_absolute_difference_in_changes_between_members_as_percent_of_their_mean_size": 5.0}, "HSE06 against r2SCAN": {"on_each_member's_sign": {"agree": 2, "disagree": 0}, "on_each_pair's_order": {"agree": 1, "disagree": 0}, "mean_difference": -0.75, "mean_absolute_difference_as_percent_of_the_mean_size": 3.0, "mean_absolute_difference_in_changes_between_members_as_percent_of_their_mean_size": 15.0}}}, {"quantity": "the strain at the peak, in per cent", "methods_and_checks": ["The ideal strength is the first peak of the true stress against the engineering strain, along a path that keeps the cell's periodicity and the symmetry that the load leaves. It is an upper bound for a crystal with no defects, and real ones usually fail far below it. Each functional followed its own path in VASP 6.6.1 (a patched build), but any value of HSE06's is an estimate from a single point. On the cases calculated so far, the main method missed its check against published measurements, most of them taken from abstracts or at second hand: a crystal's lowest limit in shear differed from the stress at an indenter's first pop-in by 38% (1.9 GPa) at the median of 22 crystals, and was the higher in 12, and the order was right in 83% of the pairs whose measurements differ by over 30%."], "members": [{"member": "tetragonal ZrO2", "note": "In r²SCAN the path becomes unstable at about 7.5% strain and 12.3 GPa, which is 51% of its highest stress, by a long elastic wave that runs along about (-0.4, 0, 0.9) in x, y and z and moves the atoms along (0, 1, 0), or else by a phonon at Γ, which is imaginary in the same test. Beyond that the crystal would leave this path. It may fail there, or turn into a less symmetric form that carries more, which wasn't followed.", "r2SCAN": 19.5, "PBEsol": 19.8, "RPBE": 13.1}, {"member": "tetragonal HfO2", "note": "In r²SCAN the path becomes unstable at about 5.9% strain and 10.9 GPa, which is 42% of its highest stress, by a long elastic wave that runs along about (-0.4, 0, 0.9) in x, y and z and moves the atoms along (0, 1, 0), or else by a phonon at Γ, which is imaginary in the same test. Beyond that the crystal would leave this path. It may fail there, or turn into a less symmetric form that carries more, which wasn't followed.", "r2SCAN": 18.3, "PBEsol": 19.1, "RPBE": 14.0}], "agreement": {"margin": 2.0, "all methods": {"on_each_member's_sign": {"agree": 2, "disagree": 0}, "on_each_pair's_order": {"agree": 0, "disagree": 0, "too_close_to_tell": 1}}, "PBEsol against r2SCAN": {"on_each_member's_sign": {"agree": 2, "disagree": 0}, "on_each_pair's_order": {"agree": 0, "disagree": 0, "too_close_to_tell": 1}, "mean_difference": 0.55, "mean_absolute_difference_as_percent_of_the_mean_size": 2.9, "mean_absolute_difference_in_changes_between_members_as_percent_of_their_mean_size": null}, "RPBE against r2SCAN": {"on_each_member's_sign": {"agree": 2, "disagree": 0}, "on_each_pair's_order": {"agree": 0, "disagree": 0, "too_close_to_tell": 1}, "mean_difference": -5.35, "mean_absolute_difference_as_percent_of_the_mean_size": 28.3, "mean_absolute_difference_in_changes_between_members_as_percent_of_their_mean_size": null}}}]}